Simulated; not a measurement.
{"formula": "CmSI", "space_group": "R-3m", "property": "effective masses", "method": {"name": "r²SCAN+rVV10 without spin–orbit coupling or phonons, as the bare bands' conductivity masses, averaged over each edge's carriers at 300 K", "program": "The DFT code and BoltzTraP2 26.3.1", "known_error": "We have no test on magnets or on bands as narrow as its electrons', whose masses depend strongly on the functional, and whose real carriers often hop as small polarons."}, "notes": ["A carrier's mass is the harmonic mean over directions.", "The distance to the next band is the least at one k-point, among the states within 0.1 eV of the edge.", "The masses are averaged over magnetic domains.", "The moments are held in their order, which a real crystal may have lost at 300 K. Another order, even of nearly the same energy, can halve or double a heavy mass.", "Values are capped at 50 mₑ. A heavier mass is only rough, and the interpolation's noise can make it far too light.", "In reality an actinide's 5f bands are much changed by spin–orbit coupling and by correlation, which are left out, so the figures for any edge that is made of them are only a rough guide.", "The remaining notes are on the crystal's structure and ground state.", "Nearly all the compounds of Cm from which the hull is built are copies of like elements' compounds, so a missing competing phase is likelier than usual.", "The gap in r²SCAN+rVV10 is typically 20 to 30% too narrow, by our tests.", "With spin–orbit coupling a gap in r²SCAN+rVV10 is usually too narrow, so it needn't be nearer the real one than the gap without.", "r²SCAN+rVV10 can choose the wrong magnetic order, or give one to a crystal that really has none."], "structure": {"cell": {"a": 4.546, "c": 32.693}, "sites": [["Cm", "6c", 0, 0, 0.1118], ["S", "6c", 0, 0, 0.1981], ["I", "6c", 0, 0, 0.3841]], "relaxed_in": "r²SCAN+rVV10", "starting_structure": "a guess, made by putting other elements into another crystal's structure, with its cell estimated from like compounds, by learned potentials and a fit to DFT's volumes"}, "values": {"electron_mass_mₑ": 6.1, "electron_masses_by_direction_mₑ": {"in the ab plane": 4.2, "along c": "over 50"}, "electron_density_of_states_mass_mₑ": 9.1, "effective_density_of_conduction_states_at_300_K_per_cm3": 6.9e+20, "distance_to_the_next_conduction_band_of_its_spin_eV": 0.0, "hole_mass_mₑ": 1.0, "hole_masses_by_direction_mₑ": {"in the ab plane": 1.5, "along c": 0.63}, "hole_density_of_states_mass_mₑ": 1.1, "effective_density_of_valence_states_at_300_K_per_cm3": 2.8e+19, "distance_to_the_next_valence_band_of_its_spin_eV": 0.3}, "ground_state": {"method": "r²SCAN+rVV10", "program": "dft", "energy_above_hull_meV_per_atom": 0, "magnetic_order": "antiferromagnetic"}, "notes_on_the_results": {"notes": ["Electrons: 4.19 mₑ in the ab plane and 79 along c, with a harmonic mean of 6.12. Their density-of-states mass, with all bands and valleys, is 9.08 mₑ. At the edge's own wavevector, the next band of its spin lies 0.20 eV higher. Among the states within 0.1 eV of the edge, that vertical distance falls to zero.", "The magnetic cell is twice as large as the crystal's primitive cell. That folds the bands, so the next band can be the same one, brought from another wavevector."]}, "run_times": {"this_property": ["r²SCAN+rVV10 single point with band energies, 6 runs (12 atoms, 128 k-points, spin-polarised): from 45 s (bands at 1 k-point) to 1.9 min (bands at 320 k-points) on 16 vCPUs (AMD EPYC), summing to 7.7 min.", "BoltzTraP2, band interpolation and Boltzmann transport (12 atoms, 26 bands, 558 irreducible k-points): 11 s on 4 vCPUs (AMD EPYC).", "Together these used 2.1 vCPU-hours."]}}